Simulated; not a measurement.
{"series": "OH replaced by Br, on hydroxylated rutile SnO₂(110), with 4.7 terminal OH and 4.7 bridging OH per nm²", "what_changes": "the coverage", "about": "These values are gathered from the members' own records, and the series may have further members that aren't given here. A pair of members is compared in the methods that have both. The methods disagree on it if two put it in opposite orders, each by more than any stated margin, and it's otherwise too close to tell if one is within that margin. Signs are counted likewise. A percentage is null where the mean size is within the margin. Agreement between methods doesn't show that they're right.", "quantities": [{"quantity": "the mean energy of OH(surface) + HBr(g) → Br(surface) + H₂O(g), in eV", "methods_and_checks": ["r²SCAN+rVV10, on the lowest structures that a search on learned potentials and DFT's relaxations found. A mean or a change counts from the starting surface. RPBE, rev-vdW-DF2 and HSE06 are single points on the r²SCAN+rVV10 structures and lattice, and of those only rev-vdW-DF2 has dispersion. The cell keeps the untreated lattice, so a modified layer can be strained. Energies have no zero-point, thermal or spin–orbit terms, and none is a barrier. These values haven't been checked against measurements."], "members": [{"member": "0.8 per nm², or 1/6 for each (1×1) cell of the unreconstructed face", "note": "The added atoms lie on the surface, and break none of its back bonds.", "r²SCAN+rVV10": -0.5, "RPBE": -0.36, "rev-vdW-DF2": -0.46, "HSE06": -0.48}, {"member": "2.3 per nm², or 1/2 for each (1×1) cell of the unreconstructed face", "note": "The added atoms lie on the surface, and break none of its back bonds.", "r²SCAN+rVV10": -0.45, "RPBE": -0.31, "rev-vdW-DF2": -0.41, "HSE06": -0.43}, {"member": "4.7 per nm², or 1 for each (1×1) cell of the unreconstructed face", "note": "The added atoms lie on the surface, and break none of its back bonds. Its own record lists a doubt.", "r²SCAN+rVV10": -0.28, "RPBE": -0.15, "rev-vdW-DF2": -0.27, "HSE06": -0.27}, {"member": "7.0 per nm², or 3/2 for each (1×1) cell of the unreconstructed face", "note": "The added atoms lie on the surface, and break none of its back bonds. Its own record lists a doubt.", "r²SCAN+rVV10": -0.14, "RPBE": 0.01, "rev-vdW-DF2": -0.14, "HSE06": -0.11}, {"member": "9.3 per nm², or 2 for each (1×1) cell of the unreconstructed face", "note": "The added atoms lie on the surface, and break none of its back bonds. Its own record lists a doubt.", "r²SCAN+rVV10": 0.14, "RPBE": 0.27, "rev-vdW-DF2": 0.1, "HSE06": 0.18}], "agreement": {"margin": 0.03, "all methods": {"on_each_member's_sign": {"agree": 4, "disagree": 0, "too_close_to_tell": 1}, "on_each_pair's_order": {"agree": 10, "disagree": 0}}, "RPBE against r²SCAN+rVV10": {"on_each_member's_sign": {"agree": 4, "disagree": 0, "too_close_to_tell": 1}, "on_each_pair's_order": {"agree": 10, "disagree": 0}, "mean_difference": 0.138, "mean_absolute_difference_as_percent_of_the_mean_size": 45.7, "mean_absolute_difference_in_changes_between_members_as_percent_of_their_mean_size": 3.1}, "rev-vdW-DF2 against r²SCAN+rVV10": {"on_each_member's_sign": {"agree": 5, "disagree": 0}, "on_each_pair's_order": {"agree": 10, "disagree": 0}, "mean_difference": 0.01, "mean_absolute_difference_as_percent_of_the_mean_size": 8.6, "mean_absolute_difference_in_changes_between_members_as_percent_of_their_mean_size": 12.6}, "HSE06 against r²SCAN+rVV10": {"on_each_member's_sign": {"agree": 5, "disagree": 0}, "on_each_pair's_order": {"agree": 10, "disagree": 0}, "mean_difference": 0.024, "mean_absolute_difference_as_percent_of_the_mean_size": 7.9, "mean_absolute_difference_in_changes_between_members_as_percent_of_their_mean_size": 4.4}}}, {"quantity": "the rise of the vacuum level over the slab's inside, in eV", "methods_and_checks": ["r²SCAN+rVV10, on the lowest structures that a search on learned potentials and DFT's relaxations found. A mean or a change counts from the starting surface. RPBE, rev-vdW-DF2 and HSE06 are single points on the r²SCAN+rVV10 structures and lattice, and of those only rev-vdW-DF2 has dispersion. The cell keeps the untreated lattice, so a modified layer can be strained. Energies have no zero-point, thermal or spin–orbit terms, and none is a barrier. These values haven't been checked against measurements."], "members": [{"member": "0.8 per nm², or 1/6 for each (1×1) cell of the unreconstructed face", "r²SCAN+rVV10": 0.18, "RPBE": 0.17, "rev-vdW-DF2": 0.16, "HSE06": 0.18}, {"member": "2.3 per nm², or 1/2 for each (1×1) cell of the unreconstructed face", "r²SCAN+rVV10": 0.48, "RPBE": 0.47, "rev-vdW-DF2": 0.43, "HSE06": 0.47}, {"member": "4.7 per nm², or 1 for each (1×1) cell of the unreconstructed face", "note": "Its own record lists a doubt.", "r²SCAN+rVV10": 0.64, "RPBE": 0.25, "rev-vdW-DF2": 0.03, "HSE06": 0.62}, {"member": "7.0 per nm², or 3/2 for each (1×1) cell of the unreconstructed face", "note": "Its own record lists a doubt.", "r²SCAN+rVV10": 0.74, "RPBE": 0.32, "rev-vdW-DF2": 0.12, "HSE06": 0.74}, {"member": "9.3 per nm², or 2 for each (1×1) cell of the unreconstructed face", "note": "Its own record lists a doubt.", "r²SCAN+rVV10": 0.35, "RPBE": 0.29, "rev-vdW-DF2": 0.24, "HSE06": 0.31}], "agreement": {"margin": 0.03, "all methods": {"on_each_member's_sign": {"agree": 4, "disagree": 0, "too_close_to_tell": 1}, "on_each_pair's_order": {"agree": 4, "disagree": 6}}, "RPBE against r²SCAN+rVV10": {"on_each_member's_sign": {"agree": 5, "disagree": 0}, "on_each_pair's_order": {"agree": 6, "disagree": 3, "too_close_to_tell": 1}, "mean_difference": -0.178, "mean_absolute_difference_as_percent_of_the_mean_size": 37.2, "mean_absolute_difference_in_changes_between_members_as_percent_of_their_mean_size": 85.1}, "rev-vdW-DF2 against r²SCAN+rVV10": {"on_each_member's_sign": {"agree": 4, "disagree": 0, "too_close_to_tell": 1}, "on_each_pair's_order": {"agree": 4, "disagree": 6}, "mean_difference": -0.282, "mean_absolute_difference_as_percent_of_the_mean_size": 59.0, "mean_absolute_difference_in_changes_between_members_as_percent_of_their_mean_size": 124.8}, "HSE06 against r²SCAN+rVV10": {"on_each_member's_sign": {"agree": 5, "disagree": 0}, "on_each_pair's_order": {"agree": 10, "disagree": 0}, "mean_difference": -0.014, "mean_absolute_difference_as_percent_of_the_mean_size": 2.9, "mean_absolute_difference_in_changes_between_members_as_percent_of_their_mean_size": 7.1}}}, {"quantity": "the energy to take off SnBr₄(g), in eV", "methods_and_checks": ["r²SCAN+rVV10. Each value is one local removal from the lowest structure that a search found, with ligands from within 5 Å. What stays behind was only relaxed, so a value is an upper bound, and can jump by several eV between members with the atom that was within reach and how well its hole heals. All the methods share those structures, so their agreement doesn't make such a jump a trend in etching. None has been checked against a measurement. RPBE, rev-vdW-DF2 and HSE06 are single points on the r²SCAN+rVV10 structures and lattice, and of those only rev-vdW-DF2 has dispersion. The cell keeps the untreated lattice, so a modified layer can be strained. Energies have no zero-point, thermal or spin–orbit terms, and none is a barrier."], "members": [{"member": "4.7 per nm², or 1 for each (1×1) cell of the unreconstructed face", "note": "Bonds cut: 6 Sn–O and 4 Sn–Br. It had none of its 4 ligands, and took 4 from other atoms. Its own record lists a doubt.", "r²SCAN+rVV10": 6.22, "RPBE": 1.61, "rev-vdW-DF2": 4.97, "HSE06": 4.36}, {"member": "7.0 per nm², or 3/2 for each (1×1) cell of the unreconstructed face", "note": "Bonds cut: 5 Sn–O and 4 Sn–Br. It had 1 of its 4 ligands, and took 3 from other atoms. Its own record lists a doubt.", "r²SCAN+rVV10": 5.31, "RPBE": 0.44, "rev-vdW-DF2": 4.05, "HSE06": 3.26}, {"member": "9.3 per nm², or 2 for each (1×1) cell of the unreconstructed face", "note": "Bonds cut: 4 Sn–O and 4 Sn–Br. It had 2 of its 4 ligands, and took 2 from other atoms. Its own record lists a doubt.", "r²SCAN+rVV10": 2.65, "RPBE": -1.94, "rev-vdW-DF2": 1.74, "HSE06": 0.57}], "agreement": {"margin": 0.03, "all methods": {"on_each_member's_sign": {"agree": 2, "disagree": 1}, "on_each_pair's_order": {"agree": 3, "disagree": 0}}, "RPBE against r²SCAN+rVV10": {"on_each_member's_sign": {"agree": 2, "disagree": 1}, "on_each_pair's_order": {"agree": 3, "disagree": 0}, "mean_difference": -4.69, "mean_absolute_difference_as_percent_of_the_mean_size": 99.2, "mean_absolute_difference_in_changes_between_members_as_percent_of_their_mean_size": 7.8}, "rev-vdW-DF2 against r²SCAN+rVV10": {"on_each_member's_sign": {"agree": 3, "disagree": 0}, "on_each_pair's_order": {"agree": 3, "disagree": 0}, "mean_difference": -1.14, "mean_absolute_difference_as_percent_of_the_mean_size": 24.1, "mean_absolute_difference_in_changes_between_members_as_percent_of_their_mean_size": 9.8}, "HSE06 against r²SCAN+rVV10": {"on_each_member's_sign": {"agree": 3, "disagree": 0}, "on_each_pair's_order": {"agree": 3, "disagree": 0}, "mean_difference": -2.0, "mean_absolute_difference_as_percent_of_the_mean_size": 42.2, "mean_absolute_difference_in_changes_between_members_as_percent_of_their_mean_size": 6.2}}}]}